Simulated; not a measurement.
{"formula": "Cs3SiTe3", "space_group": "C2/m", "property": "Bader charges", "method": {"name": "r²SCAN+rVV10, with Bader's analysis of the density", "program": "our DFT code", "known_error": "In our tests on over 100 crystals, our DFT code's and VASP's mean charges of an element differed by 0.01 e in the median, and by about 0.3 e at most, in perchlorates, where our DFT code's match a calculation with all the electrons."}, "notes": ["A Bader charge is not an oxidation state: in a salt it's usually smaller, and in an alloy it also counts how the atoms share the space.", "Our own script averages the atoms' charges, and gives any maximum of the density on a bond between two like atoms of a non-metal or metalloid to those atoms.", "The values leave out spin–orbit coupling.", "The remaining notes are on the crystal's structure and ground state.", "Only estimates put some other structures of this formula higher, so one may still be lower. They rest partly on a stored DFT result in VASP's r²SCAN+rVV10, shifted by a fit to the scale of our DFT code's r²SCAN+rVV10, and partly on a structure that a learned potential relaxed, and DFT didn't.", "The gap in r²SCAN+rVV10 is typically 20 to 30% too narrow, by our tests."], "structure": {"cell": {"a": 10.192, "b": 14.688, "c": 9.303, "beta": 115.67}, "sites": [["Cs", "4e", 0.25, 0.25, 0], ["Cs", "4h", 0, 0.1664, 0.5], ["Cs", "4i", 0.2779, 0, 0.3234], ["Si", "4i", 0.3988, 0, 0.867], ["Te", "4i", 0.1531, 0, 0.8754], ["Te", "8j", 0.089, 0.3601, 0.2854]], "relaxed_in": "r²SCAN+rVV10", "starting_structure": "a guess, made by putting other elements into another crystal's structure, and relaxing or resizing it with learned potentials"}, "values": {"mean_charges_e": {"Cs": 0.76, "Si": 0.74, "Te": -1.01}, "mean_basin_volumes_Å3": {"Cs": 41.5, "Si": 17.1, "Te": 54.8}}, "ground_state": {"method": "r²SCAN+rVV10", "program": "our DFT code", "energy_above_hull_meV_per_atom": 0, "magnetic_order": "none"}, "notes_on_the_results": {"notes": ["The basins leave out 2% of the cell, where the density is under 0.001 electrons per bohr³."]}, "run_times": {"this_property": ["Our DFT code, r²SCAN+rVV10 single point with Bader charges (14 atoms, 64 k-points): 16 s on 16 vCPUs (AMD EPYC)."]}}